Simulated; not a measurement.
{"formula": "KAgPo", "space_group": "P4/nmm", "property": "band gap", "method": {"name": "HSE06, without phonons or spin–orbit coupling, but for the values that name the coupling", "program": "dft", "known_error": "We have no test against measurement on compounds of Po or At, and in our tests on 56 of Tl, Pb or Bi, HSE06 without spin–orbit coupling missed the measured gap by 0.5 eV on average, and was usually too wide."}, "notes": ["The change that spin–orbit coupling makes to the gap is from HSE06 made self-consistent with it.", "The gap with the coupling is the one to compare with measurement.", "In our tests on 16 gaps under 4 eV, HSE06 with the coupling was 0.2 eV narrower than measured on average, and it can be 1 eV narrower in an ionic crystal.", "The remaining notes are on the crystal's structure and ground state.", "Nearly all the compounds of Po from which the hull is built are copies of like elements' compounds, so a missing competing phase is likelier than usual."], "caution": "Some of these results are doubtful; see the notes after them.", "structure": {"origin_choice": 2, "cell": {"a": 4.891, "c": 7.971}, "sites": [["K", "2c", 0.25, 0.25, 0.3231], ["Ag", "2a", 0.75, 0.25, 0], ["Po", "2c", 0.25, 0.25, 0.7819]], "relaxed_in": "r²SCAN+rVV10", "starting_structure": "a guess, made by putting other elements into another crystal's structure, with its cell estimated from like compounds, by learned potentials and a fit to DFT's volumes"}, "values": {"band_gap_eV": 0.79, "gap_type": "direct", "valence_top_at": "Γ", "conduction_bottom_at": "Γ", "least_direct_gap_eV": 0.79, "band_gap_with_spin_orbit_eV": 0.05, "least_direct_gap_with_spin_orbit_eV": 0.05}, "ground_state": {"method": "r²SCAN+rVV10", "program": "dft", "energy_above_hull_meV_per_atom": 7, "band_gap_eV": 0.5, "band_gap_with_spin_orbit_eV": 0.0, "magnetic_order": "none"}, "notes_on_the_results": {"notes": ["In so narrow a gap the coupling may have inverted the bands, which this calculation doesn't check."]}, "run_times": {"this_property": ["HSE06 single point (6 atoms, 72 k-points): 11 s on 16 vCPUs (AMD EPYC).", "HSE06+SOC single point with band energies, 4 runs (6 atoms, 72 k-points): from 3.3 min (bands at 1 k-point) to 7.0 min (bands at 3 k-points) on 16 vCPUs, summing to 19 min.", "Together these used 5.0 vCPU-hours."]}}